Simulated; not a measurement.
{"material": "Pnma K₂SO₄(010) on F-43m InP(110)", "family": "junctions of semiconductors and insulators", "design": {"substrate": "InP", "film": "K2SO4", "fit": 1}, "method": "One abrupt interface between two stoichiometric slabs in vacuum, at 0 K, with the film strained to the substrate. Indices are on the axes of each space group's standard setting. Each crystal was relaxed beforehand in r²SCAN+rVV10 in VASP. The learned potential PET-MAD ranked its faces and endings, and with D3 chose the arrangement, and but for magnetic metals and some other magnets set the film's thinning and inner displacements and each slab's far face, which DFT holds as they are. r²SCAN+rVV10 in our DFT code (PAW, 480 eV, dipole correction) relaxed up to 6 Å on each side of the interface, and the same atoms of each slab alone, for up to three pairs of endings. The values are those of the pair with the highest work of separation less the cost of its two cuts, which is the potential's less what the bare slabs gain in DFT. Band edges are those of the unstrained bulk crystals in HSE06, plus any spin–orbit shift from r²SCAN in VASP, lined up by the atoms' potentials in each slab's middle, and followed to the interface along any field there.", "check_against_measurements": {"summary": "The valence offsets were compared with published measurements on 103 pairs, whatever face was measured, and the conduction offsets on 40, many of them derived from measured gaps. They were 0.91 and 0.93 eV off (root mean square). Half of the valence offsets were within 0.38 eV, but 19 missed by over 1 eV, and the worst by 3.9 eV. Sorted afterwards, those with a face that is said to be made neutral by a partly filled plane, or with a warning of a field, did no better than predicting no change, and those with a gap of over 6 eV were about 1.2 eV off. The work and the dipole are unchecked. About a fifth of the library was added after this comparison: most of its magnets, ordered alloys and semimetals, every crystal of over 24 atoms, and those with Pr, Nd or a noble gas.", "properties": {"valence offset": {"bar": "missed, with a mean error in a change of 0.92 eV, against a bar of 0.35 and 1.76 for predicting no change", "least_change_taken_as_resolved": "0.95 eV"}, "conduction offset": {"bar": "missed, with a mean error in a change of 0.70 eV, against a bar of 0.35 and 1.42 for predicting no change", "least_change_taken_as_resolved": "0.95 eV"}}}, "known_limit": "Our DFT code often warns that a k-mesh, which is shifted off Γ, lacks the crystal's symmetry. For 107 bulk crystals with that warning, the HSE06 gaps were within 0.1 eV of VASP's. Its effect on the slabs is untested.", "warnings": ["Only those faces of K₂SO₄ that have small cells were tried, so it may have one of lower energy.", "Nothing tests how far the two crystals would react in time, or whether this interface could be grown. Other faces, endings or oxygen contents can give very different values."], "substrate": {"formula": "InP", "space_group": "F-43m", "lattice_lengths_A": [5.886, 5.886, 5.886], "face": "(110)", "cells_in_the_ending": 1, "outer_planes_before_relaxing": "InP, InP at 2.1 Å", "on_the_relaxed_bare_face": "each element's outermost atom lies at a depth of 0.0 Å for P and 0.7 Å for In", "hse06_gap_eV": 1.38, "r2scan_rvv10_gap_without_spin_orbit_coupling_eV": 1.06, "spin_orbit_coupling_included": true, "bare_ionisation_energy_eV": 5.61, "bare_electron_affinity_eV": 4.23}, "film": {"formula": "K2SO4", "space_group": "Pnma", "lattice_lengths_A": [7.375, 5.676, 9.922], "face": "(010)", "cells_in_the_ending": 1, "outer_planes_before_relaxing": "O₂, K₄S₂O₄ at 1.2 Å, O₂ at 2.4 Å, O₂ at 2.8 Å", "on_the_relaxed_bare_face": "each element's outermost atom lies at a depth of 0.0 Å for O, 1.0 Å for K and 1.2 Å for S", "note": "The lattice lengths are the unstrained crystal's, and the bare levels the strained film's.", "hse06_gap_eV": 7.58, "r2scan_rvv10_gap_without_spin_orbit_coupling_eV": 6.41, "spin_orbit_coupling_included": false, "bare_ionisation_energy_eV": 7.54, "bare_electron_affinity_eV": -0.04}, "fit": "1 cell of K₂SO₄(010) on 3 of InP(110), with [100] along [1-1-2], in 73.5 Å² and 164 atoms; the film is strained by +2.8% and −2.3% in the plane and +0.0% along its normal", "values": {"valence_offset_eV": -3.19, "conduction_offset_eV": 3.01, "work_of_separation_J_per_m2": 0.53, "shortest_distance_across_A": 2.27, "interface_dipole_eV": -1.27, "alignment": "straddling (type I), with the lower conduction edge in InP and the higher valence edge in InP"}, "standard_errors": {}, "definitions": {"valence_offset_eV": "The film's valence edge less the substrate's.", "conduction_offset_eV": "The film's conduction edge less the substrate's.", "work_of_separation_J_per_m2": "The energy to part the interface into two relaxed slabs, with the film still strained.", "shortest_distance_across_A": "The shortest distance between an atom of the substrate and one of the film.", "interface_dipole_eV": "How far joining raises the film's levels against the substrate's, from where a common vacuum level puts them."}, "search": ["the learned potential PET-MAD, with D3's dispersion, relaxed 32 placings, and has a work of separation of 0.57 J/m² for this one", "InP ends, before relaxing and in one cell of its face, in InP, InP at 2.1 Å", "K₂SO₄ ends, before relaxing and in one cell of its face, in O₂, K₄S₂O₄ at 1.2 Å, O₂ at 2.4 Å, O₂ at 2.8 Å"], "other_endings": [], "bonding": "shortest distance across 2.27 Å (O–In, the film's atom first); contacts within 1.17 times their covalent radii and 0.7 Å of both atoms' shortest: O–In 2.7 per nm² at 2.27–2.33 Å, K–P 4.1 per nm² at 3.14–3.28 Å, K–In 1.4 per nm² at 3.70 Å", "structure": {"cell_A": [[4.162, 5.886, 0.0], [-8.324, 5.886, 0.0], [0.0, 0.0, 56.0]], "symbols": "In P In P In P In P In P In P In P In P In P In P In P In P In P In P In P In P In P In P In P In P In P In P In P In P In P In P In P In P In P In P In P In P In P O O K K K K S S O O O O O O O O K K K K S S O O O O O O O O K K K K S S O O O O O O O O K K K K S S O O O O O O O O K K K K S S O O O O O O O O K K K K S S O O O O O O O O K K K K S S O O O O O O", "substrate_atoms": 66, "positions_from_the_learned_potential_A": [[-4.16, 5.47, 7.48], [-2.08, 10.12, 6.82], [-2.08, 8.82, 9.04], [-4.16, 7.35, 9.14], [-4.16, 5.87, 11.23], [-2.08, 10.27, 11.17], [-2.08, 8.83, 13.28], [-4.16, 7.36, 13.28], [-4.16, 5.89, 15.36], [-2.08, 10.3, 15.36], [-2.08, 8.83, 17.44], [-4.16, 7.36, 17.44], [-4.16, 5.89, 19.52], [-2.08, 10.3, 19.52], [-2.08, 8.83, 21.6], [-4.16, 7.36, 21.6], [-4.16, 5.89, 23.7], [-6.25, 4.42, 23.66], [-2.1, 8.87, 25.77], [-4.17, 7.38, 25.76], [-4.18, 5.71, 27.67], [-2.03, 10.1, 27.93], [-4.16, 11.35, 7.48], [2.08, 4.23, 6.82], [-6.24, 8.82, 9.04], [0.0, 1.47, 9.14], [-4.16, 11.75, 11.23], [2.08, 4.38, 11.17], [2.08, 2.94, 13.28], [0.0, 1.47, 13.28], [0.0, 0.0, 15.36], [2.08, 4.41, 15.36], [2.08, 2.94, 17.44], [0.0, 1.47, 17.44], [0.0, 0.0, 19.52], [2.08, 4.41, 19.52], [2.08, 2.94, 21.6], [0.0, 1.47, 21.6], [4.15, 5.89, 23.7], [2.08, 4.38, 23.7], [2.05, 2.92, 25.83], [-0.02, 1.43, 25.82], [-4.15, 11.42, 27.68], [1.99, 4.29, 27.98], [-0.0, 5.47, 7.48], [-2.08, 4.23, 6.82], [-2.08, 2.93, 9.04], [0.0, 7.35, 9.14], [0.0, 5.87, 11.23], [-2.08, 4.38, 11.17], [-2.08, 2.94, 13.28], [-0.0, 7.36, 13.28], [0.0, 5.89, 15.36], [-2.08, 4.41, 15.36], [-2.08, 2.94, 17.44], [-0.0, 7.36, 17.44], [0.0, 5.89, 19.52], [-2.08, 4.41, 19.52], [-2.08, 2.94, 21.6], [-0.0, 7.36, 21.6], [0.01, 5.84, 23.62], [-2.09, 4.39, 23.7], [-2.07, 2.94, 25.84], [-0.01, 7.41, 25.64], [-0.03, 5.54, 27.26], [-2.07, 4.33, 27.98], [-3.89, 7.48, 49.18], [-7.91, 5.9, 49.18], [-2.47, 3.58, 47.84], [0.43, 5.95, 47.84], [-2.37, 9.55, 48.18], [-6.47, 8.03, 48.17], [3.68, 5.84, 48.02], [-3.66, 6.62, 48.02], [-1.34, 1.18, 47.96], [-2.22, 6.22, 47.95], [2.82, 4.64, 48.05], [-4.51, 5.4, 48.06], [-7.97, 5.8, 46.78], [-3.98, 7.39, 46.77], [-0.31, 3.86, 46.4], [-0.03, 8.08, 46.4], [-5.74, 6.09, 45.16], [-4.44, 9.59, 45.16], [-2.0, 6.29, 45.12], [-1.35, 1.42, 45.13], [0.53, 3.91, 45.18], [-0.27, 8.89, 45.18], [1.41, 2.71, 45.17], [-1.69, 9.31, 45.16], [1.33, 5.15, 45.17], [-3.53, 4.17, 45.17], [-0.0, 8.05, 43.98], [-0.34, 3.87, 43.98], [-4.08, 7.49, 43.5], [-7.86, 5.74, 43.51], [-2.48, 3.57, 42.31], [0.42, 5.92, 42.31], [-2.08, 9.27, 42.3], [1.51, 2.32, 42.3], [3.77, 5.72, 42.3], [-3.81, 6.65, 42.3], [-1.26, 1.05, 42.3], [-2.38, 6.25, 42.31], [2.96, 4.48, 42.31], [-4.67, 5.46, 42.31], [-7.86, 5.74, 41.1], [-4.08, 7.48, 41.1], [-0.36, 3.89, 40.67], [0.03, 8.03, 40.67], [-5.74, 6.05, 39.46], [-4.47, 9.6, 39.47], [-1.98, 6.24, 39.47], [-1.4, 1.42, 39.47], [0.51, 3.91, 39.47], [-0.24, 8.86, 39.47], [1.37, 2.69, 39.47], [-1.68, 9.26, 39.47], [1.32, 5.14, 39.47], [-3.55, 4.17, 39.47], [0.03, 8.03, 38.27], [-0.36, 3.89, 38.26], [-4.08, 7.49, 37.82], [-7.86, 5.74, 37.83], [-2.48, 3.57, 36.63], [0.42, 5.92, 36.63], [-2.08, 9.27, 36.63], [1.51, 2.32, 36.63], [3.77, 5.72, 36.63], [-3.81, 6.65, 36.63], [-1.26, 1.05, 36.63], [-2.38, 6.25, 36.63], [2.96, 4.48, 36.63], [-4.67, 5.46, 36.64], [-7.86, 5.74, 35.42], [-4.08, 7.48, 35.42], [-0.36, 3.93, 34.89], [-0.06, 7.97, 34.95], [-5.73, 6.09, 33.8], [-4.43, 9.64, 33.76], [-2.01, 6.2, 33.83], [-1.42, 1.47, 33.87], [0.56, 3.9, 33.73], [-0.3, 8.82, 33.75], [1.45, 2.72, 33.85], [-1.7, 9.3, 33.79], [1.35, 5.14, 33.66], [-3.5, 4.05, 33.75], [-0.13, 8.0, 32.52], [-0.25, 3.76, 32.48], [-4.2, 7.41, 31.94], [-7.76, 6.2, 32.12], [-2.47, 3.44, 31.07], [0.27, 5.82, 30.96], [-2.32, 9.24, 30.97], [-6.47, 8.33, 30.75], [3.76, 5.99, 31.02], [-3.82, 6.41, 30.91], [2.58, 6.85, 31.2], [-2.36, 6.18, 31.01], [-4.95, 10.45, 30.99], [-4.56, 5.16, 31.11], [0.27, 0.51, 29.73], [-4.15, 6.99, 29.57]], "relaxed_positions_A": [[-4.16, 5.47, 7.48], [-2.08, 10.12, 6.82], [-2.08, 8.82, 9.04], [-4.16, 7.35, 9.14], [-4.16, 5.87, 11.23], [-2.08, 10.27, 11.17], [-2.08, 8.83, 13.28], [-4.16, 7.36, 13.28], [-4.16, 5.89, 15.36], [-2.08, 10.3, 15.36], [-2.08, 8.83, 17.44], [-4.16, 7.36, 17.44], [-4.16, 5.89, 19.52], [-2.08, 10.3, 19.52], [-2.08, 8.83, 21.6], [-4.16, 7.36, 21.6], [-4.16, 5.89, 23.69], [-6.25, 4.42, 23.67], [-2.09, 8.88, 25.78], [-4.15, 7.38, 25.77], [-4.15, 5.7, 27.66], [-2.0, 10.1, 27.96], [-4.16, 11.35, 7.48], [2.08, 4.23, 6.82], [-6.24, 8.82, 9.04], [0.0, 1.47, 9.14], [-4.16, 11.75, 11.23], [2.08, 4.38, 11.17], [2.08, 2.94, 13.28], [0.0, 1.47, 13.28], [0.0, 0.0, 15.36], [2.08, 4.41, 15.36], [2.08, 2.94, 17.44], [0.0, 1.47, 17.44], [0.0, 0.0, 19.52], [2.08, 4.41, 19.52], [2.08, 2.94, 21.6], [0.0, 1.47, 21.6], [4.15, 5.89, 23.69], [2.09, 4.37, 23.71], [2.06, 2.92, 25.83], [-0.0, 1.41, 25.83], [-4.14, 11.4, 27.66], [2.0, 4.27, 28.01], [-0.0, 5.47, 7.48], [-2.08, 4.23, 6.82], [-2.08, 2.93, 9.04], [0.0, 7.35, 9.14], [0.0, 5.87, 11.23], [-2.08, 4.38, 11.17], [-2.08, 2.94, 13.28], [0.0, 7.36, 13.28], [0.0, 5.89, 15.36], [-2.08, 4.41, 15.36], [-2.08, 2.94, 17.44], [0.0, 7.36, 17.44], [0.0, 5.89, 19.52], [-2.08, 4.41, 19.52], [-2.08, 2.94, 21.6], [0.0, 7.36, 21.6], [0.01, 5.84, 23.62], [-2.08, 4.39, 23.71], [-2.05, 2.94, 25.84], [0.0, 7.41, 25.64], [-0.01, 5.53, 27.24], [-2.05, 4.3, 28.01], [-3.9, 7.48, 49.17], [-7.92, 5.89, 49.17], [-2.48, 3.58, 47.83], [0.42, 5.94, 47.83], [-2.38, 9.55, 48.17], [-6.48, 8.03, 48.16], [3.67, 5.83, 48.01], [-3.67, 6.61, 48.01], [-1.35, 1.17, 47.95], [-2.23, 6.21, 47.94], [2.8, 4.63, 48.04], [-4.52, 5.39, 48.05], [-7.98, 5.79, 46.77], [-3.99, 7.38, 46.76], [-0.33, 3.85, 46.39], [-0.04, 8.07, 46.39], [-5.75, 6.08, 45.15], [-4.45, 9.59, 45.15], [-2.01, 6.28, 45.11], [-1.36, 1.41, 45.12], [0.52, 3.9, 45.17], [-0.28, 8.88, 45.17], [1.4, 2.7, 45.16], [-1.7, 9.3, 45.15], [1.32, 5.14, 45.16], [-3.54, 4.16, 45.16], [-0.01, 8.04, 43.97], [-0.36, 3.86, 43.97], [-4.1, 7.48, 43.49], [-7.87, 5.73, 43.5], [-2.49, 3.56, 42.3], [0.41, 5.91, 42.3], [-2.09, 9.26, 42.3], [1.5, 2.31, 42.29], [3.75, 5.71, 42.29], [-3.82, 6.65, 42.29], [-1.27, 1.04, 42.29], [-2.39, 6.24, 42.3], [2.95, 4.48, 42.3], [-4.68, 5.45, 42.3], [-7.87, 5.73, 41.09], [-4.1, 7.47, 41.09], [-0.37, 3.88, 40.66], [0.02, 8.02, 40.66], [-5.75, 6.05, 39.45], [-4.48, 9.59, 39.46], [-1.99, 6.24, 39.46], [-1.41, 1.41, 39.46], [0.49, 3.9, 39.46], [-0.26, 8.85, 39.46], [1.36, 2.68, 39.46], [-1.69, 9.26, 39.46], [1.31, 5.13, 39.46], [-3.56, 4.16, 39.46], [0.02, 8.02, 38.26], [-0.37, 3.88, 38.25], [-4.1, 7.48, 37.81], [-7.87, 5.73, 37.82], [-2.49, 3.56, 36.62], [0.41, 5.91, 36.62], [-2.09, 9.26, 36.62], [1.5, 2.31, 36.62], [3.75, 5.71, 36.62], [-3.82, 6.65, 36.62], [-1.27, 1.04, 36.62], [-2.39, 6.24, 36.62], [2.95, 4.48, 36.62], [-4.68, 5.45, 36.63], [-7.87, 5.73, 35.41], [-4.1, 7.47, 35.41], [-0.37, 3.92, 34.93], [-0.08, 7.97, 34.98], [-5.74, 6.1, 33.77], [-4.44, 9.63, 33.73], [-2.0, 6.18, 33.81], [-1.41, 1.46, 33.86], [0.55, 3.91, 33.76], [-0.3, 8.81, 33.78], [1.45, 2.73, 33.86], [-1.71, 9.31, 33.81], [1.33, 5.16, 33.73], [-3.5, 4.04, 33.8], [-0.12, 7.99, 32.56], [-0.26, 3.79, 32.51], [-4.18, 7.44, 31.96], [-7.78, 6.18, 32.14], [-2.48, 3.44, 31.08], [0.26, 5.83, 30.92], [-2.33, 9.28, 30.97], [-6.47, 8.3, 30.7], [3.74, 5.97, 31.03], [-3.81, 6.42, 30.94], [2.57, 6.86, 31.21], [-2.35, 6.18, 31.04], [-4.98, 10.44, 31.02], [-4.56, 5.18, 31.17], [0.27, 0.47, 29.76], [-4.14, 6.99, 29.59]], "largest_force_eV_per_A": 0.068}, "run_times": ["structure search with the learned potential PET-MAD and D3 (164 atoms): 503 s on 16 vCPUs (Intel Xeon).", "r²SCAN+rVV10 potentials and edges of a bulk crystal in our DFT code, 2 runs (2 to 28 atoms): 11 to 13 s each on 16 vCPUs (AMD EPYC, Intel Xeon).", "HSE06 band edges of a bulk crystal in our DFT code (2 atoms): 19 s on 16 vCPUs (Intel Xeon).", "HSE06 band edges of a bulk crystal in our DFT code (28 atoms): 6 s on 60 vCPUs (AMD EPYC).", "r²SCAN+rVV10 relaxation of a slab in our DFT code, 3 runs (66 to 164 atoms): 58 to 376 s each on 16 vCPUs (AMD EPYC).", "r²SCAN+rVV10 single point of a slab in our DFT code, 3 runs (66 to 164 atoms): 37 to 200 s each on 16 vCPUs (AMD EPYC)."]}